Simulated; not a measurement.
{"series": "Pairs of an interstitial Na with a defect on a site of Si in silicon, at the charge +1", "what_changes": "the partner", "about": "These values are gathered from the members' own records, and the series may have further members that aren't given here. A pair of members is compared in the methods that have both. The methods disagree on it if two put it in opposite orders, each by more than any stated margin, and it's otherwise too close to tell if one is within that margin. Signs are counted likewise. A percentage is null where the mean size is within the margin. Agreement between methods doesn't show that they're right.", "quantities": [{"quantity": "the relaxation volume with the Fermi level tied to the conduction band's edge, in Å³", "methods_and_checks": ["Plane-wave PAW DFT, from supercells' stresses, with each method on its own lattice. Against measurements, and as a share of their mean size, HSE06 missed the volumes of 12 dopants in Si, Ge, GaAs and diamond by 20% on average, the pressure shifts of 16 levels in Si, Ge, GaAs and InP by 19%, and the traceless dipoles of 6 defects in Si and diamond by 26%, with every clear sign right. Most of those levels' shifts are largely the band's own. No other host was checked, and so no oxide or nitride."], "members": [{"member": "Au on a site of Si", "HSE06": 14.1, "DD-r²SCAN": 14.1, "r²SCAN": 14.3}, {"member": "Pt on a site of Si", "HSE06": 9.8, "DD-r²SCAN": 10.1, "r²SCAN": 10.4}], "agreement": {"margin": 0.7, "all methods": {"on_each_member's_sign": {"agree": 2, "disagree": 0}, "on_each_pair's_order": {"agree": 1, "disagree": 0}}, "DD-r²SCAN against HSE06": {"on_each_member's_sign": {"agree": 2, "disagree": 0}, "on_each_pair's_order": {"agree": 1, "disagree": 0}, "mean_difference": 0.15, "mean_absolute_difference_as_percent_of_the_mean_size": 1.3, "mean_absolute_difference_in_changes_between_members_as_percent_of_their_mean_size": 7.0}, "r²SCAN against HSE06": {"on_each_member's_sign": {"agree": 2, "disagree": 0}, "on_each_pair's_order": {"agree": 1, "disagree": 0}, "mean_difference": 0.4, "mean_absolute_difference_as_percent_of_the_mean_size": 3.3, "mean_absolute_difference_in_changes_between_members_as_percent_of_their_mean_size": 9.3}}}]}